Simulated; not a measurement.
{"formula": "Ta2V3Ir", "space_group": "P6_3/mmc", "property": "Bader charges", "method": {"name": "r²SCAN, with Bader's analysis of the density", "program": "our DFT code", "known_error": "In our tests on over 100 crystals, our DFT code's and VASP's mean charges of an element differed by 0.01 e in the median, and by about 0.3 e at most, in perchlorates, where our DFT code's match a calculation with all the electrons."}, "notes": ["A Bader charge is not an oxidation state: in a salt it's usually smaller, and in an alloy it also counts how the atoms share the space.", "Our own script averages the atoms' charges, and gives any maximum of the density on a bond between two like atoms of a non-metal or metalloid to those atoms.", "Electrons between the atoms, as in an electride, count as an atom's unless the density has a maximum there.", "The values leave out spin–orbit coupling."], "structure": {"cell": {"a": 4.989, "c": 8.375}, "sites": [["Ta", "4f", "1/3", "2/3", 0.0572], ["V", "6h", 0.828, 0.656, 0.25], ["Ir", "2a", 0, 0, 0]], "relaxed_in": "r²SCAN", "starting_structure": "a guess, made by putting other elements into another crystal's structure, and relaxing or resizing it with learned potentials"}, "values": {"mean_charges_e": {"Ta": 0.72, "V": 0.34, "Ir": -2.45}, "mean_basin_volumes_Å3": {"Ta": 16.2, "V": 11.8, "Ir": 22.4}}, "ground_state": {"method": "r²SCAN", "program": "our DFT code", "energy_above_hull_meV_per_atom": 0, "magnetic_order": "none"}, "run_times": {"this_property": ["Our DFT code, r²SCAN single point with Bader charges (12 atoms, 600 k-points): 48 s on 4 vCPUs (AMD EPYC)."]}}